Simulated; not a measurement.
{"series": "Wet etching by H₂PO₄⁻, with 3 further water molecules: M(OH)₂(H₂O)–NHM(OH)₂(H₂O)", "what_changes": "the element M", "about": "These values are gathered from the members' own records, and the series may have further members that aren't given here. A pair of members is compared in the methods that have both. The methods disagree on it if two put it in opposite orders, each by more than any stated margin, and it's otherwise too close to tell if one is within that margin. Signs are counted likewise. A percentage is null where the mean size is within the margin. Agreement between methods doesn't show that they're right.", "quantities": [{"quantity": "the free-energy barrier at 25 °C, in kJ/mol, as the largest rise from the separate reactants, their complex or an intermediate", "methods_and_checks": ["Each cluster is a free molecule, whose name gives the bond that breaks after a dash, or as atoms 1 and 2 of its SMILES, and one step's rate isn't a film's etch rate. The functionals' values are def2-TZVPD single points by PySCF 2.15.1, in SMD water unless another continuum is named, on B3LYP-D4's structures, which a learned potential proposed, and with B3LYP-D4's vibrations. Any CCSD(T) is Psi4 1.11's DLPNO, with MP2's correction to the basis limit and ωB97M-V's solvation. The separate reactants are the cluster alone, and the etchant with its waters, each at 1 mol/L but for water, which is pure. Every method's barrier is along the path whose top is the lowest found by ωB97M-V, though it may start from a minimum beside that path, and every method's highest free energy is on that same path, which needn't be the lowest by the other methods. These calculations missed their check against measurements. ωB97M-V's barriers are 13 kJ/mol (17%) off on average for molecules in water, and order 49 of 53 clearly different pairs rightly, but its differences are about as far off as the measured ones are large. Against films' etch rates it's 27 kJ/mol (30%) off for Si, Ge and their compounds, and 44 (54%) too low for metals' oxides. It orders only 24 of 35 clear pairs of films rightly, and wrongly makes nitride faster than silica in dilute HF, and Ge slower than Si in H₂O₂.", "A metal starts with at most four neighbours here, fewer than it has in many solids, and so may react far more easily than its film. Its levels include its uptake of water, which is taken to be fast, so they aren't like for like with a nonmetal's. It can take up only the case's own few waters, which it shares with any second metal, so it may still have too few."], "members": [{"member": "Al(OH)₂(H₂O)–NHAl(OH)₂(H₂O)", "note": "Binding first. The cluster's form has NH₂(Al)(Al) and OH(Al) in place of the named form's NH(Al)(Al) and OH₂(Al), since none was found that is clearly lower by ωB97M-V.", "ωB97M-V": 44.0, "PBE0-D3(BJ)": 43.4, "r²SCAN-D4": 42.1, "LC-ωPBE-D3(BJ)": 49.4, "ωB97M-V in C-PCM": 33.1}, {"member": "Ga(OH)₂(H₂O)–NHGa(OH)₂(H₂O)", "note": "Binding first. The cluster's form has NH₂(Ga)(Ga) and OH(Ga) in place of the named form's NH(Ga)(Ga) and OH₂(Ga), since none was found that is clearly lower by ωB97M-V.", "ωB97M-V": 56.9, "PBE0-D3(BJ)": 61.9, "r²SCAN-D4": 54.8, "LC-ωPBE-D3(BJ)": 63.9, "ωB97M-V in C-PCM": 42.5}], "agreement": {"margin": 4.0, "all methods": {"on_each_member's_sign": {"agree": 2, "disagree": 0}, "on_each_pair's_order": {"agree": 1, "disagree": 0}}, "PBE0-D3(BJ) against ωB97M-V": {"on_each_member's_sign": {"agree": 2, "disagree": 0}, "on_each_pair's_order": {"agree": 1, "disagree": 0}, "mean_difference": 2.2, "mean_absolute_difference_as_percent_of_the_mean_size": 5.6, "mean_absolute_difference_in_changes_between_members_as_percent_of_their_mean_size": 43.4}, "r²SCAN-D4 against ωB97M-V": {"on_each_member's_sign": {"agree": 2, "disagree": 0}, "on_each_pair's_order": {"agree": 1, "disagree": 0}, "mean_difference": -2.0, "mean_absolute_difference_as_percent_of_the_mean_size": 4.0, "mean_absolute_difference_in_changes_between_members_as_percent_of_their_mean_size": 1.6}, "LC-ωPBE-D3(BJ) against ωB97M-V": {"on_each_member's_sign": {"agree": 2, "disagree": 0}, "on_each_pair's_order": {"agree": 1, "disagree": 0}, "mean_difference": 6.2, "mean_absolute_difference_as_percent_of_the_mean_size": 12.3, "mean_absolute_difference_in_changes_between_members_as_percent_of_their_mean_size": 12.4}, "ωB97M-V in C-PCM against ωB97M-V": {"on_each_member's_sign": {"agree": 2, "disagree": 0}, "on_each_pair's_order": {"agree": 1, "disagree": 0}, "mean_difference": -12.6, "mean_absolute_difference_as_percent_of_the_mean_size": 25.1, "mean_absolute_difference_in_changes_between_members_as_percent_of_their_mean_size": 27.1}}}, {"quantity": "the path's highest free energy above the separate reactants at 25 °C, in kJ/mol", "methods_and_checks": ["Each cluster is a free molecule, whose name gives the bond that breaks after a dash, or as atoms 1 and 2 of its SMILES, and one step's rate isn't a film's etch rate. The functionals' values are def2-TZVPD single points by PySCF 2.15.1, in SMD water unless another continuum is named, on B3LYP-D4's structures, which a learned potential proposed, and with B3LYP-D4's vibrations. Any CCSD(T) is Psi4 1.11's DLPNO, with MP2's correction to the basis limit and ωB97M-V's solvation. The separate reactants are the cluster alone, and the etchant with its waters, each at 1 mol/L but for water, which is pure. Every method's barrier is along the path whose top is the lowest found by ωB97M-V, though it may start from a minimum beside that path, and every method's highest free energy is on that same path, which needn't be the lowest by the other methods. These calculations missed their check against measurements. ωB97M-V's barriers are 13 kJ/mol (17%) off on average for molecules in water, and order 49 of 53 clearly different pairs rightly, but its differences are about as far off as the measured ones are large. Against films' etch rates it's 27 kJ/mol (30%) off for Si, Ge and their compounds, and 44 (54%) too low for metals' oxides. It orders only 24 of 35 clear pairs of films rightly, and wrongly makes nitride faster than silica in dilute HF, and Ge slower than Si in H₂O₂.", "A metal starts with at most four neighbours here, fewer than it has in many solids, and so may react far more easily than its film. Its levels include its uptake of water, which is taken to be fast, so they aren't like for like with a nonmetal's. It can take up only the case's own few waters, which it shares with any second metal, so it may still have too few."], "members": [{"member": "Al(OH)₂(H₂O)–NHAl(OH)₂(H₂O)", "ωB97M-V": 3.1, "PBE0-D3(BJ)": 1.3, "r²SCAN-D4": -6.8, "LC-ωPBE-D3(BJ)": 6.6, "ωB97M-V in C-PCM": -12.2}, {"member": "Ga(OH)₂(H₂O)–NHGa(OH)₂(H₂O)", "ωB97M-V": 18.4, "PBE0-D3(BJ)": 13.8, "r²SCAN-D4": 6.9, "LC-ωPBE-D3(BJ)": 21.2, "ωB97M-V in C-PCM": 2.7}], "agreement": {"margin": 4.0, "all methods": {"on_each_member's_sign": {"agree": 0, "disagree": 1, "too_close_to_tell": 1}, "on_each_pair's_order": {"agree": 1, "disagree": 0}}, "PBE0-D3(BJ) against ωB97M-V": {"on_each_member's_sign": {"agree": 1, "disagree": 0, "too_close_to_tell": 1}, "on_each_pair's_order": {"agree": 1, "disagree": 0}, "mean_difference": -3.2, "mean_absolute_difference_as_percent_of_the_mean_size": 29.8, "mean_absolute_difference_in_changes_between_members_as_percent_of_their_mean_size": 18.3}, "r²SCAN-D4 against ωB97M-V": {"on_each_member's_sign": {"agree": 1, "disagree": 0, "too_close_to_tell": 1}, "on_each_pair's_order": {"agree": 1, "disagree": 0}, "mean_difference": -10.7, "mean_absolute_difference_as_percent_of_the_mean_size": 99.5, "mean_absolute_difference_in_changes_between_members_as_percent_of_their_mean_size": 10.5}, "LC-ωPBE-D3(BJ) against ωB97M-V": {"on_each_member's_sign": {"agree": 1, "disagree": 0, "too_close_to_tell": 1}, "on_each_pair's_order": {"agree": 1, "disagree": 0}, "mean_difference": 3.15, "mean_absolute_difference_as_percent_of_the_mean_size": 29.3, "mean_absolute_difference_in_changes_between_members_as_percent_of_their_mean_size": 4.6}, "ωB97M-V in C-PCM against ωB97M-V": {"on_each_member's_sign": {"agree": 0, "disagree": 0, "too_close_to_tell": 2}, "on_each_pair's_order": {"agree": 1, "disagree": 0}, "mean_difference": -15.5, "mean_absolute_difference_as_percent_of_the_mean_size": 144.2, "mean_absolute_difference_in_changes_between_members_as_percent_of_their_mean_size": 2.6}}}]}